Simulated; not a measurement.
{"formula": "Eu3Ta2N6", "space_group": "I4/mmm", "property": "magnetic ground state among collinear orders", "method": {"name": "r²SCAN", "program": "dft", "known_error": "On compounds whose moments are Eu's in our tests, it told rightly whether a magnet has a net moment or is an antiferromagnet in 40 of 65, gave a net moment to 25 of the 51 antiferromagnets, and gave moments to all 6 that have no magnetic order. Its competing phases and elements may have used any of our builds. Put on one zero, their energies agreed within 0.13 meV per atom in nine of ten, but about one magnetic run in fifty ended in another state."}, "notes": ["The moments are spins alone, and a site's is that within a sphere whose radius is about 0.4 of its atom's shortest bond.", "A label such as Eu1 counts that element's sites, in the structure's order.", "The values with spin–orbit coupling rest on a further run, with no atom moved and the spins started along c. All the others leave it out.", "The polarisation is averaged over about 0.1 eV.", "r²SCAN can make the volume of a compound of divalent Eu 5% too small.", "r²SCAN can choose the wrong magnetic order in a metal."], "caution": "Some of these results are doubtful; see the notes after them.", "structure": {"cell": {"a": 3.99, "c": 20.049}, "sites": [["Eu", "2a", 0, 0, 0], ["Eu", "4e", 0, 0, 0.1835], ["Ta", "4e", 0, 0, 0.3986], ["N", "4e", 0, 0, 0.3038], ["N", "8g", 0, 0.5, 0.0799]], "relaxed_in": "r²SCAN", "starting_structure": "a guess, made by putting other elements into another crystal's structure, and relaxing or resizing it with learned potentials"}, "values": {"magnetic_order": "ferromagnetic", "kind_of_order_is_decided_in_this_method": true, "net_moment_μB_per_formula_unit": 19.0, "magnetisation_T": 1.39, "site_moments_μB": {"Eu1": 6.22, "Eu2": 6.42, "N1": -0.1, "N2": -0.15}, "spin_polarisation_at_fermi_level_percent": 100, "whole_band_gap_of_the_insulating_spin_eV": 0.83, "with_spin_orbit": {"sizes_of_spin_moments_μB": {"Eu": {"from": 6.18, "to": 6.38}, "N": 0.13}, "net_spin_moment_μB_per_formula_unit": 18.93}, "without_it_on_the_same_k_points": {"sizes_of_spin_moments_μB": {"Eu": {"from": 6.22, "to": 6.42}, "N": 0.13}, "net_spin_moment_μB_per_formula_unit": 19.0}, "list_of_orders": [{"order": "parallel spins", "energy_meV_per_magnetic_atom": 0}, {"order": "spins opposed in none of the Eu1–Eu2 pairs at 3.68 Å, all of the Eu2–Eu2 pairs at 3.88 Å, none of the Eu1–Eu2 pairs at 5.43 Å and none of the Eu2–Eu2 pairs at 5.64 Å", "energy_meV_per_magnetic_atom": 14.2}, {"order": "spins opposed in none of the Eu1–Eu2 pairs at 3.68 Å, 1/4 of the Eu2–Eu2 pairs at 3.88 Å, half of the Eu1–Eu2 pairs at 5.43 Å and half of the Eu2–Eu2 pairs at 5.64 Å", "energy_meV_per_magnetic_atom": 16.9}]}, "ground_state": {"method": "r²SCAN", "program": "dft", "energy_above_hull_meV_per_atom": 0}, "notes_on_the_results": {"notes": ["By their coarse meshes of k-points, the list's energies can be several meV off.", "Its Eu has a moment of about 6 μB, which marks it as trivalent, or nearly so. The real trivalent ion has no moment in its ground state, since its orbital moment, which is left out here, cancels its spin. r²SCAN also puts its one empty majority-spin 4f level at or just above the Fermi level, which closes any real gap or makes it far too narrow.", "The pairs that N bridges at over 140° are Eu–N–Eu at 5.43 Å (173°) and 5.64 Å (170°).", "This is the lowest state found from 15 collinear starts. The list's distances and energies, per Eu, are from rougher runs with fewer k-points, on the structure relaxed from parallel spins. With the two compared states relaxed and with the full k-points, the best other state lies 12.2 meV per Eu higher. The list leaves out further states, from +19.9 up.", "It is a half-metal, with its gap in the minority spin. r²SCAN puts europium's filled 4f states too high, which often closes a gap, and then makes its magnetic order and spin polarisation unreliable. In that functional the crystal's electrons nearly fill whole bands, so the real one may well be a semiconductor.", "Spin–orbit coupling takes the ground state's density of states at the Fermi level from 0.71 to 0.87 per eV per atom. So large a change may come from a sharp peak, and is then unreliable."]}}